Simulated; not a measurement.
{"property": "ideal shear strength", "host": "CdTe", "host_structure": "zinc-blende", "load": "shear on (1 1 1) along [1 1 -2]", "series": ["Ideal strengths of zinc-blende CdTe", "The ideal strength of zinc-blende crystals in shear on (1 1 1) along [1 1 -2]"], "definition": "The crystal's (1 1 1) planes, whose normal is z, are sheared evenly towards [1 1 -2], which is x, with its atoms and the other five stresses relaxed. The ideal strength is the first peak of the true stress against the engineering strain, along a path that keeps the cell's periodicity and the symmetry that the load leaves. It is an upper bound for a crystal with no defects, and real ones usually fail far below it.", "method": "r²SCAN, PBEsol and RPBE each relaxed the crystal and followed its own path, in VASP 6.6.1 (a patched build), in a cell of 2 atoms with 3,456 k-points and Gaussian smearing of 0.1 eV. All values are from plane waves to 600 eV and the PAW datasets Cd_GW and Te (but Te_GW in HSE06). Stresses were corrected for the basis's Pulay stress. An optimiser of ours relaxed whatever the load's symmetry leaves free, until what was left should change the stress by about 1% or 0.02 GPa, though a point, even the peak, can be some 6% high where the crystal is about to give way. The highest point was then nudged, within that symmetry, and relaxed again more tightly. A fall of under 2% or 0.03 GPa isn't counted as a peak. The peak is the highest calculated point, so its strain can be off by half a step, and its stress can be about 2% low. HSE06 is a single point at r²SCAN's peak, on 108 k-points. Its stress is the slope of its energy along that path, with r²SCAN's change to the finer mesh added, so it only estimates its own peak. The runs had no spin, and at the highest stress a start from parallel moments found no lower state. r²SCAN's path was tested near its highest stress, and further back if it was unstable there. The test took the phonons by finite displacements (Phonopy), at the 16 wavevectors of a supercell of 32 atoms with 32 k-points, and long waves in every direction from the elastic constants under that stress. It misses instabilities at other wavevectors, and any that has healed by that strain. Wavevectors are in the conventional cell's reciprocal vectors. Gaps are those on the k-mesh. There is no spin–orbit coupling, zero-point motion or temperature.", "known_errors": "On the cases calculated so far, the main method missed its check against published measurements, most of them taken from abstracts or at second hand: a crystal's lowest limit in shear differed from the stress at an indenter's first pop-in by 38% (1.9 GPa) at the median of 22 crystals, and was the higher in 12, and the order was right in 83% of the pairs whose measurements differ by over 30%. In a sample of cases, a finer k-mesh with less smearing moved most peaks by under 1%, but several metals' by up to 7%. Where a curve pauses, the mesh can also decide whether that pause counts as the first peak, and so change the value severalfold. Single points in a second code, our DFT code, on the same structures gave most peak stresses within 2%, and all over 1 GPa within 6%. Where PBEsol's peak was estimated in the same way as HSE06's, as a test, it missed that functional's own by 1% at the median, but by over 10% in a few cases.", "doubts": ["Some of these results are doubtful; see the notes after them."], "peak_stress_GPa": {"r2SCAN": 2.08, "PBEsol": 1.83, "RPBE": 2.33, "HSE06": 2.4}, "agreement": "The methods span 0.57 GPa, or 26% of their mean size.", "strain_at_the_peak_percent": {"r2SCAN": 49.0, "PBEsol": 43.9, "RPBE": 56.0}, "how_the_path_ends": {"r2SCAN, PBEsol and RPBE": "The stress passes through a smooth peak."}, "earlier_instability": "In r²SCAN no tested phonon or long wave is clearly unstable at a strain of 45.5%, where the stress is 97% of its highest.", "peak_stress_over_modulus_under_this_load_r2SCAN": 0.198, "unstrained_crystal": {"space_group": "F-43m (216)", "conventional_cell_to_which_the_indices_refer": {"r2SCAN": {"a_ang": 6.554}, "PBEsol": {"a_ang": 6.489}, "RPBE": {"a_ang": 6.717}}, "modulus_under_this_load_from_the_elastic_constants_r2SCAN_GPa": 10.5, "the_same_from_a_parabola_through_the_path's_first_three_points_r2SCAN_GPa": 10.2, "structure_r2SCAN": {"cell_ang": [[-1.338, 2.317, 3.784], [-1.338, -2.317, 3.784], [2.675, 0.0, 3.784]], "atoms_ang": ["Cd 0.000 0.000 0.000", "Te 0.000 0.000 2.838"]}}, "path_r2SCAN": {"columns": ["strain_percent", "stress_GPa", "energy_meV_per_atom", "volume_change_percent", "strain_along_z_percent", "the_Cd–Te_bond_that_stretches_most_ang", "gap_eV"], "rows": ["0.0 | 0.0 | 0.0 | 0.0 | 0.0 | 2.838 | 1.16", "1.4 | 0.14 | 0.2 | 0.0 | 0.0 | 2.839 | 1.13", "3.5 | 0.35 | 1.4 | 0.0 | 0.0 | 2.841 | 1.09", "7.0 | 0.64 | 5.2 | -0.2 | -0.1 | 2.845 | 1.03", "10.5 | 0.9 | 11.3 | -0.4 | -0.1 | 2.849 | 0.97", "14.0 | 1.11 | 19.3 | -0.7 | -0.2 | 2.854 | 0.93", "17.5 | 1.28 | 28.8 | -1.1 | -0.4 | 2.859 | 0.89", "21.0 | 1.42 | 39.7 | -1.7 | -0.7 | 2.864 | 0.85", "24.5 | 1.53 | 51.7 | -2.3 | -1.0 | 2.87 | 0.82", "28.0 | 1.62 | 64.4 | -3.0 | -1.5 | 2.877 | 0.79", "31.5 | 1.7 | 78.0 | -3.9 | -1.9 | 2.885 | 0.76", "35.0 | 1.78 | 92.1 | -4.8 | -2.5 | 2.894 | 0.74", "38.5 | 1.87 | 106.8 | -5.7 | -2.9 | 2.905 | 0.7", "42.0 | 1.95 | 121.9 | -6.8 | -3.5 | 2.917 | 0.53", "45.5 | 2.02 | 137.3 | -7.8 | -3.9 | 2.932 | 0.34", "49.0 | 2.08 | 152.9 | -9.0 | -4.3 | 2.949 | 0.17", "51.3 | 2.07 | 162.7 | -9.8 | -4.6 | 2.96 | 0.0", "52.5 | 2.08 | 168.3 | -10.3 | -4.7 | 2.967 | 0.0", "54.2 | 2.05 | 175.7 | -11.0 | -4.9 | 2.978 | 0.0", "56.0 | 1.92 | 182.4 | -11.9 | -5.1 | 2.985 | 0.0"]}, "tests_of_stability_r2SCAN": {"columns": ["strain_percent", "lowest_phonon", "stiffness_of_the_softest_long_wave_GPa"], "rows": ["45.5 | 0.37 THz at q = (1, 0, 0) | 1.7"]}, "path_PBEsol_strain_percent_and_stress_GPa": "0.0 0.0; 1.4 0.14; 3.5 0.35; 7.0 0.66; 10.5 0.92; 14.0 1.13; 17.5 1.31; 21.0 1.45; 24.5 1.56; 28.0 1.64; 31.5 1.69; 35.0 1.75; 38.5 1.79; 42.0 1.82; 43.9 1.83; 45.5 1.82; 49.0 1.76", "path_RPBE_strain_percent_and_stress_GPa": "0.0 0.0; 1.4 0.13; 3.5 0.33; 7.0 0.62; 10.5 0.88; 14.0 1.1; 17.5 1.29; 21.0 1.46; 24.5 1.59; 28.0 1.71; 31.5 1.81; 35.0 1.9; 38.5 1.98; 42.0 2.07; 45.5 2.15; 49.0 2.23; 52.5 2.31; 56.0 2.33; 57.8 2.31; 59.5 2.25", "at_the_highest_stress_r2SCAN": {"space_group": "Cm (8)", "stresses_xx_yy_zz_yz_xz_xy_GPa_tension_positive": [0.01, 0.0, 0.0, 0.0, 2.08, 0.0], "bonds_in_the_cell_with_their_lengths_unstrained_and_here_ang": ["1 Cd–Te: 2.84 to 2.95", "1 Cd–Te: 2.84 to 2.94", "2 Cd–Te: 2.84 to 2.83"], "structure": {"cell_ang": [[0.65, 2.448, 3.622], [0.65, -2.448, 3.622], [4.262, 0.0, 3.622]], "atoms_ang": ["Cd -0.069 0.000 0.100", "Te 1.459 0.000 2.616"]}}, "gaps_there_on_HSE06's_mesh_eV": {"HSE06": 0.53, "r2SCAN": 0.23}, "notes_on_the_results": {"doubts": ["HSE06's estimate is rough, since on its coarser k-mesh the same estimate of r²SCAN's own stress is 14% off.", "The peak is far out, so a distortion that the path forbids may well set in much earlier."]}, "run_times": ["r²SCAN relaxation of the crystal, in VASP (2 atoms): 207 s on 16 vCPUs (AMD EPYC).", "r²SCAN relaxations along the path, in VASP, 5 runs (2 atoms): 758 to 1,596 s each on 16 vCPUs (AMD EPYC, Intel Xeon).", "r²SCAN single point at the peak, and a trial of moments, in VASP (2 atoms): 781 s on 16 vCPUs (AMD EPYC).", "HSE06 single point at the peak, in VASP (2 atoms): 244 s on 32 vCPUs (Intel Xeon).", "r²SCAN single point at the peak, in VASP (2 atoms): 28 s on 16 vCPUs (AMD EPYC).", "r²SCAN phonons and stiffness of the unstrained crystal, in VASP (32 atoms): 2,375 s on 32 vCPUs (AMD EPYC).", "r²SCAN phonons and stiffness of the strained crystal, in VASP (32 atoms): 5,339 s on 32 vCPUs (AMD EPYC).", "PBEsol relaxation of the crystal, in VASP (2 atoms): 34 s on 16 vCPUs (AMD EPYC).", "PBEsol relaxations along the path, in VASP (2 atoms): 929 s on 16 vCPUs (AMD EPYC).", "RPBE relaxation of the crystal, in VASP (2 atoms): 53 s on 16 vCPUs (AMD EPYC).", "RPBE relaxations along the path, in VASP (2 atoms): 1,068 s on 16 vCPUs (Intel Xeon)."]}